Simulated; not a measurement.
{"title": "Be (adatom) + Ga (top layer) → Be (top layer) + Ga (adatom), on GaSb(110)", "sort": "incorporation of an adatom", "process": "epitaxy on GaSb from the vapour, or its doping, pretreatment or contamination", "equation": "Be (adatom) + Ga (top layer) → Be (top layer) + Ga (adatom)", "surface": "GaSb(110): unreconstructed, and the face of cleavage rather than the usual one of growth. It is clean.", "series": [{"series": "incorporation of an adatom, as the dopant changes (its sublattice: cation sites; crystal: GaSb; face: (110); cover: none)", "what_changes": "the dopant", "here": "Be"}, {"series": "incorporation of an adatom, as the crystal changes (dopant: Be; its sublattice: cation sites; face: (110); cover: none)", "what_changes": "the crystal", "here": "GaSb"}], "method": {"slab": "The slab has 5 atomic layers, and was built at the bulk's r²SCAN+rVV10 lattice constants. Its lowest layer is held, as is the underside's ending of H. The top's reconstruction and cover were chosen, and weren't tested against others. For this record DFT relaxed all but the 24 held atoms of the slab's 73 (BeGa₃₀Sb₃₀H₁₂), in a periodic cell of 12.95 by 12.21 Å at 90° (1.58 nm²) that is 25 Å high.", "dft": "Plane-wave PAW DFT in our DFT code, with a cutoff of 510 eV (around which the plane waves fade out), a 2×2 mesh of k-points shifted from Γ by 0.5 and 0.5 of a step, Gaussian smearing of 0.02 eV and a dipole correction. Structures were converged on r²SCAN+rVV10's own forces, to 0.03 eV/Å unless a doubt says otherwise, by our optimiser, in which a learned potential only chooses the next point. Each energy is then a single point with a search for lower electronic states, magnetic ones included. The values in HSE06-D3(BJ), rev-vdW-DF2, RPBE and ωB97M-V are such single points on r²SCAN+rVV10's structures, and not those methods' own minima or saddles. RPBE has no dispersion term, so can put a state that dispersion binds, as it does a large adsorbed molecule, far too high.", "search": "Where a state's sites or forms were searched, that was done with the potential PET-MAD (PET-MAD-S 1.6, learned from r²SCAN without spin), with D3(BJ) added. DFT relaxed the lowest few, and its lowest is given, passing over any that were seen to have split or swapped atoms. A lower form may exist."}, "known_errors": ["This sort of energy hasn't been checked against measurements.", "On our structures, mostly of non-metals, VASP's single points repeated 133 of r²SCAN+rVV10's barriers to 0.008 eV on average (1% of their mean size), and 159 reaction energies to 0.012 eV (1%). A finer k-mesh moved such values by under 0.01 eV on average (under 1%), and by 0.17 eV at most.", "Energies are electronic ones, extrapolated to no smearing, with no zero-point, thermal or entropy terms and no spin–orbit coupling. They hold for this slab and coverage, and the slab's size wasn't varied for this case."], "doubts": ["Some of these results are doubtful; see the notes after them."], "values": [{"quantity": "incorporation energy", "definition": "The change in energy as an adatom of Be and one Ga atom of the top layer swap roles, which is negative where that is favoured. Each adatom is in the lowest place that was found near the site, other than those in which it enters the lattice, which can be lower. No path between the two was calculated.", "eV": {"r²SCAN+rVV10": -0.84, "HSE06-D3(BJ)": -0.92, "rev-vdW-DF2": -0.96, "RPBE": -0.95}, "agreement": "The slab's 3 methods with dispersion agree on the sign, and span 0.12 eV, or 14% of r²SCAN+rVV10's value. RPBE, without dispersion, has the same sign as r²SCAN+rVV10."}], "states": {"about": "All of these are r²SCAN+rVV10's, unless a key names another method. An atom's number is its place in the cell, and a bonded neighbour is any atom within about 1.3 times the sum of the covalent radii, which at a saddle can be a mere contact. A slab's gap and edges are those of the whole thin slab at its k-points, surface states and underside included, so they aren't the material's own. Those points omit Γ, so they can overstate even the slab's gap, and serve only to compare states. The dipole is the whole cell's, and is positive where its positive end is on top.", "each": [{"state": "Be as an adatom", "formula": "BeGa₃₀Sb₃₀H₁₂", "forms_relaxed_by_dft": 2, "bonded_neighbours_Å": {"Be73": "Ga8 2.22, Sb11 2.47, Sb20 2.99", "Ga8": "Be73 2.22, Sb4 2.70, Sb5 2.70, Sb20 2.72"}, "bader_charges_e": {"Be73": 1.35, "Ga8": -0.45}, "gap_eV": {"r²SCAN+rVV10": 1.23, "HSE06-D3(BJ)": 1.55}, "band_edges_from_the_vacuum_eV": {"r²SCAN+rVV10": {"highest_filled": -4.97, "lowest_empty": -3.74}, "HSE06-D3(BJ)": {"highest_filled": -5.1, "lowest_empty": -3.55}}, "dipole_e_Å": 0.06, "positions_Å": "Sb4 2.32 4.49 16.39; Sb5 6.46 4.35 16.32; Ga8 4.45 6.15 16.19; Sb11 6.32 10.37 16.09; Sb20 4.30 7.44 13.80; Be73 5.24 8.20 16.53"}, {"state": "Be in the top layer, and the Ga atom that it displaced as an adatom nearby", "formula": "BeGa₃₀Sb₃₀H₁₂", "forms_relaxed_by_dft": 8, "bonded_neighbours_Å": {"Ga73": "Ga2 2.65, Sb5 2.93, Sb4 2.94, Sb14 3.20", "Be8": "Sb20 2.36, Sb5 2.41, Sb4 2.41"}, "bader_charges_e": {"Ga73": 0.32, "Be8": 1.49}, "gap_eV": {"r²SCAN+rVV10": 0.99, "HSE06-D3(BJ)": 1.28}, "band_edges_from_the_vacuum_eV": {"r²SCAN+rVV10": {"highest_filled": -4.92, "lowest_empty": -3.93}, "HSE06-D3(BJ)": {"highest_filled": -5.04, "lowest_empty": -3.76}}, "dipole_e_Å": 0.14, "positions_Å": "Ga2 4.32 -0.20 15.79; Sb4 2.43 4.39 16.09; Sb5 6.21 4.39 16.09; Be8 4.32 5.72 15.40; Sb14 4.32 1.42 13.69; Sb20 4.32 7.57 13.93; Ga73 4.32 2.25 16.77"}]}, "notes_on_the_results": {"doubts": ["As DFT relaxed the state “Be as an adatom”, Ga8–Be73 and Sb11–Be73 formed, and Sb5–Be73 parted."]}, "run_times": ["relaxations with the learned potential PET-MAD and D3(BJ), 2 runs (73 atoms): 85 to 109 s each on 8 vCPUs (AMD EPYC).", "r²SCAN+rVV10 relaxation in our DFT code, with the learned potential PET-MAD choosing the steps, 10 runs (73 atoms): 66 to 455 s each on 16 vCPUs (AMD EPYC, Intel Xeon).", "r²SCAN+rVV10 single point in our DFT code, with a search for lower electronic states, 10 runs (73 atoms): 135 to 381 s each on 16 vCPUs (AMD EPYC, AMD EPYC 9755, Intel Xeon).", "rev-vdW-DF2 single point in our DFT code, with a search for lower electronic states, 2 runs (73 atoms): 113 to 241 s each on 16 vCPUs (AMD EPYC, Intel Xeon).", "RPBE single point in our DFT code, with a search for lower electronic states, 2 runs (73 atoms): 76 to 172 s each on 16 vCPUs (AMD EPYC, Intel Xeon).", "HSE06-D3(BJ) single point in our DFT code, with a search for lower electronic states, 2 runs (73 atoms): 25 s each on one H100.", "ωB97M-V single point in our DFT code, with a search for lower electronic states (73 atoms): 71 s on one H100."]}